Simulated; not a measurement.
{"formula": "La6O5N", "space_group": "C2/m", "property": "plasma frequency and Fermi velocity", "method": {"name": "r²SCAN", "program": "The DFT code and BoltzTraP2 26.3.1", "known_error": "In our tests on 28 metals, its plasma frequencies missed the measured ones by 13% in the median and were mostly too high, most of all in the magnets Fe and FeSn, at 1.7 and 2.6 times the measured."}, "notes": ["BoltzTraP2 interpolated the bands from 16214 irreducible k-points. The sums over the Fermi surface are at 300 K, without spin–orbit coupling. The plasma frequency is Drude's, unscreened. All electrons are taken to have one mean free path λ, which isn't calculated. Correlations that make electrons heavier are left out."], "structure": {"cell": {"a": 6.332, "b": 10.962, "c": 6.339, "beta": 109.45}, "sites": [["La", "4i", 0.2515, 0, 0.7467], ["La", "8j", 0.248, 0.3349, 0.7483], ["O", "2a", 0, 0, 0], ["O", "4g", 0, 0.3366, 0], ["O", "4h", 0, 0.1673, 0.5], ["N", "2d", 0, 0.5, 0.5]], "relaxed_in": "r²SCAN", "starting_structure": "a guess, made by putting other elements into another crystal's structure, and relaxing or resizing it with learned potentials"}, "values": {"plasma_frequency_eV": 5.74, "rms_fermi_velocity_1e5_m_per_s": 7.33, "resistivity_times_mean_free_path_1e-16_ohm_m2": 11.3, "lowest_plasma_frequency_eV": 5.52, "highest_plasma_frequency_eV": 5.88, "resistivity_times_mean_free_path_along_best_axis_1e-16_ohm_m2": 10.9, "resistivity_times_mean_free_path_along_worst_axis_1e-16_ohm_m2": 12.0}, "ground_state": {"method": "r²SCAN", "program": "dft", "energy_above_hull_meV_per_atom": 1, "magnetic_order": "none"}, "notes_on_the_results": {"notes": ["The plasma frequency is 5.88 eV at 4° from a, 5.81 along b and 5.52 at 4° from the normal to the ab plane, with a root mean square of 5.74. On their own k-mesh, these sums have 0.41 states per eV and atom at the Fermi level.", "The resistivity times λ is 10.9 × 10⁻¹⁶ Ω m² at 9° from the normal to the bc plane, 11.2 along b and 12.0 at 9° from c, with a harmonic mean of 11.3."]}, "run_times": {"this_property": ["r²SCAN single point with band energies, 24 runs (12 atoms, 240 k-points): from 19 s (bands at 109 k-points) to 76 s (bands at 1,541 k-points) on 16 vCPUs (AMD EPYC), summing to 20 min.", "BoltzTraP2, band interpolation and Boltzmann transport, 4 runs (12 atoms, 6 bands): from 7 s (109 irreducible k-points) to 22 s (2,114 irreducible k-points) on 4 vCPUs (AMD EPYC), summing to 45 s.", "BoltzTraP2, band interpolation and Boltzmann transport, 2 runs (12 atoms, 6 bands): 1.8 min (6,166 irreducible k-points) and 14 min (16,214 irreducible k-points) on 32 vCPUs.", "Together these used 14 vCPU-hours."]}}